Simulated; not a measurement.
{"formula": "Fr3TeSe", "space_group": "P-6", "property": "orbital make-up of the electronic states", "method": {"name": "r²SCAN+rVV10, with Löwdin's projections of the states", "program": "our DFT code", "known_error": "In our tests on 61 crystals, our DFT code and VASP agreed within 0.05 eV on a centre and 1 point on a share nine times in ten, but another choice of orbitals often changes a share by 10 to 60% of itself, and typically moves a centre by 0.1 eV, or by 0.3 for an early metal's d and 0.7 for a metal's p."}, "notes": ["Our DFT code projects the states on free atoms' orbitals, made orthogonal by Löwdin's method, and our own script averages over energy, so counts and shares are approximate.", "A shell's centre is the mean energy of the middle 80% of its filled states, over all its element's atoms, and its marks are the means around their 10% and 90% points. Its count includes its share of the bonds, so a formally empty shell has one too.", "Energies are from the valence-band top, and states are counted down to −17 eV. A shell may have gaps between its marks, so its centre is a mean and needn't be a level. Weight in a distant band can pull a mark far out, and the centre too.", "The shares of the highest filled and the lowest empty state are means over any states that are degenerate with them. Those within 0.3 eV can differ, since a flatter band nearby can outweigh that state.", "The rest of the states lies in shells that aren't named, such as most elements' outer s, or in no orbital, as between the atoms. Most metals' empty p shells aren't projected on, so their neighbours' counts and shares take in part of that weight.", "These states are calculated without spin–orbit coupling, which would split Se 4p and Te 5p.", "The remaining notes are on the crystal's structure and ground state.", "Nearly all the compounds of Fr from which the hull is built are copies of like elements' compounds, so a missing competing phase is likelier than usual.", "The gap in r²SCAN+rVV10 is typically 20 to 30% too narrow, by our tests."], "structure": {"cell": {"a": 9.736, "c": 5.993}, "sites": [["Fr", "3j", 0.038, 0.4216, 0], ["Fr", "3k", 0.2793, 0.2458, 0.5], ["Te", "1a", 0, 0, 0], ["Te", "1d", "1/3", "2/3", 0.5], ["Se", "2i", "2/3", "1/3", 0.299]], "relaxed_in": "r²SCAN+rVV10", "starting_structure": "a guess, made by putting other elements into another crystal's structure, with its cell estimated from like compounds, by learned potentials and a fit to DFT's volumes"}, "values": {"filled_shells": {"Te 5s": {"electrons_per_atom": 1.9, "centre_eV": -9.18, "lower_mark_eV": -9.5, "upper_mark_eV": -7.5}, "Te 5p": {"electrons_per_atom": 5.3, "centre_eV": -0.54, "lower_mark_eV": -0.8, "upper_mark_eV": -0.3}, "Se 4p": {"electrons_per_atom": 4.8, "centre_eV": -1.7, "lower_mark_eV": -4.5, "upper_mark_eV": -0.2}}, "shares_within_0.3_eV_of_the_valence_band_top_percent": {"Se 4p": 59, "Te 5p": 34, "the rest": 7}, "shares_within_0.3_eV_of_the_conduction_band_bottom_percent": {"Se 4p": 77, "Te 5p": 1, "the rest": 22}, "shares_of_the_highest_filled_state_percent": {"Se 4p": 68, "Te 5p": 27, "the rest": 5}, "shares_of_the_lowest_empty_state_percent": {"Se 4p": 75, "Te 5p": 3, "the rest": 22}}, "ground_state": {"method": "r²SCAN+rVV10", "program": "our DFT code", "energy_above_hull_meV_per_atom": 0, "magnetic_order": "none"}, "run_times": {"this_property": ["Our DFT code, r²SCAN+rVV10 single point with density of states (10 atoms, 45 k-points, 490-point k-mesh for the density of states): 1.9 min on 16 vCPUs (Intel Xeon)."]}}